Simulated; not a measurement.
{"subject": "a clean grain boundary", "material": "MoP (WC type)", "boundary": "(11-23) twin boundary", "method": "Plane-wave PAW DFT in our DFT code, at 0 K, without vibrations or spin–orbit coupling. The cell is a periodic bicrystal of 56 atoms, with two equivalent boundaries about 13 Å apart. r²SCAN relaxed its atoms (to 0.01 eV/Å, from a shaken start in place of the program's test for saddles) and its third vector, with the other two held at r²SCAN's bulk lattice. The boundary's energy is the bicrystal's excess over the perfect crystal, on the same k-points in the plane. The work of separation is the energy to part one boundary into two faces in the same repeat, so it has no plastic work and no larger reconstruction. The faces are as the cut leaves them, and may keep part of the boundary. r²SCAN relaxed the faces on a coarser mesh, and their energy is on the bicrystal's. The values in PBEsol and RPBE are single points on r²SCAN's structures, scaled evenly to each method's own bulk volume. The bicrystal's mesh has 110 k-points, a Gaussian smearing of 0.15 eV is extrapolated to none, and the smooth cutoff's middle is 450 eV in r²SCAN, 450 eV in PBEsol and 450 eV in RPBE. The search for lower electronic states was on for these energies.", "search": "Potentials only proposed the structures. 644 trials, many with annealing, varied the grains' slide and the boundary's number of atoms, in repeats of up to 2 coincidence cells, at the crystal's own composition. Most ran on the learned potential NEP89, and the learned potential PET-MAD ranked the best. The first two searches, which were independent, ended on the same energy. r²SCAN relaxed 5 candidates, and this is the lowest that ended soundly, or the simplest within 0.003 J/m² plus 0.7% of it. The cut is the weakest that the potential found among 35 flat and wavy ones.", "lab_check": "Our energies of conducting compounds' boundaries have no lab check, as we found no usable measurement.", "our_tests": "These are of samples from all our crystals. Of 62 boundaries searched again, about three times as long and from other seeds, 4 fell by 3 to 5% in energy and no other by over 1%. In 30, grains 1.7 times as thick changed the energy by 1.3% on average (at most 6.5%), and the excess volume by 0.03 Å (10% of its mean). Relaxing 13 again, with no symmetry and the program's own tolerances and test for saddles, left 12 within 0.5%, while one grain of the other transformed. On six, VASP's r²SCAN was within 3% of our DFT code's in the work of separation, and in the energy within 4%, or 0.003 J/m² for a twin of 0.02.", "doubts": ["Its work of separation is an upper bound, as a larger repeat or a further search may find a weaker cut."], "geometry": {"relation": "The upper grain is the lower one turned by 180° about the boundary's normal.", "disorientation_deg": 87, "lower_grain's_directions": {"x": "[1-100]", "y": "[11-2-2]"}, "r²SCAN_lattice_constants_A": [3.235, 3.235, 3.181], "in_series": ["twins by 180° on planes through [1-100], at 67° (twice the plane's angle to (0001))", "twins by 180° about the boundary's normal"]}, "boundary_energy_J_m2": {"r²SCAN": 1.92, "PBEsol": 1.894, "RPBE": 1.693}, "work_of_separation_J_m2": {"r²SCAN": 3.1, "PBEsol": 3.62, "RPBE": 2.64}, "agreement": "The methods agree on the sign of the boundary's energy, and span 12% of r²SCAN's value. The methods agree on the sign of the work of separation, and span 32% of r²SCAN's value.", "r²SCAN_plain_faces": {"about": "r²SCAN relaxed the perfect crystal's slab, 14 Å thick or more and in its smallest repeat, at the flat cut on this plane that the potential found weakest. Where the grains' planes differ, it's the mean of their two slabs. The work to those faces is the work of that cleaving less the boundary's energy.", "work_of_cleaving_the_perfect_crystal_J_m2": 5.02, "work_of_separation_to_those_faces_J_m2": 3.1}, "r²SCAN_form": {"about": "A bond joins unlike atoms within 3.07 Å, so any between like atoms go uncounted. An atom is disturbed if its nearest shells, of twelve or more atoms, lie, as a root mean square, over a tenth of the shortest bond from their places in either grain. A hole's radius is the distance from its middle to the nearest nucleus. Counts are for one boundary.", "excess_volume_A3_per_A2": 0.34, "repeat_in_coincidence_cells": 1, "repeat's_area_A2": 32.5, "the_boundary's_plane_is": "no mirror or glide plane", "disturbed_atoms_per_nm2": 36.9, "net_bonds_missing_per_nm2": 9.2, "bonds_cut_in_separation_per_nm2": 18.5, "shortest_distances_A": {"bicrystal": {"Mo–Mo": 2.86, "Mo–P": 2.34, "P–P": 2.45}, "bulk": {"Mo–Mo": 3.18, "Mo–P": 2.45, "P–P": 3.18}}, "roomiest_hole's_radius_A": {"bicrystal": 2.15, "bulk": 2.03}}, "r²SCAN_sites": {"about": "The 12 most disturbed of the boundary's unlike sites, and then the bulk's.", "columns": ["element", "height_over_the_boundary_A", "in_each_repeat", "bonds", "shortest_bond_A", "mean_bond_A", "voronoi_volume_A3", "bader_charge_e"], "rows": [["Mo", -0.48, 1, 5, 2.34, 2.39, 14.7, 0.72], ["P", 0.56, 1, 5, 2.38, 2.43, 14.5, -0.68], ["P", -0.62, 1, 6, 2.39, 2.57, 16.8, -0.84], ["Mo", 0.91, 1, 6, 2.38, 2.58, 15.9, 0.76], ["Mo", -1.31, 1, 5, 2.38, 2.44, 15.8, 0.76], ["P", 1.23, 1, 5, 2.34, 2.46, 16.2, -0.77], ["P", -1.7, 1, 6, 2.37, 2.55, 14.7, -0.71], ["Mo", 1.78, 1, 6, 2.38, 2.5, 14.8, 0.8], ["Mo", -2.09, 1, 5, 2.37, 2.45, 16.1, 0.72], ["P", 2.2, 1, 5, 2.4, 2.44, 15.5, -0.69], ["Mo", 2.63, 1, 6, 2.39, 2.46, 14.4, 0.82], ["P", -2.57, 1, 6, 2.36, 2.43, 14.2, -0.89], ["Mo", "bulk", null, 6, 2.45, 2.45, 14.4, 0.81], ["P", "bulk", null, 6, 2.45, 2.45, 14.4, -0.81]]}, "r²SCAN_other_forms": [{"repeat_in_coincidence_cells": 2, "boundary_energy_J_m2": 2.124, "excess_volume_A3_per_A2": 0.39}, {"repeat_in_coincidence_cells": 1, "boundary_energy_J_m2": 2.125, "excess_volume_A3_per_A2": 0.52}], "r²SCAN_structure": {"about": "The relaxed bicrystal, in Cartesian Å. One boundary lies at z = 12.75, and the other at about 0.", "cell": [[5.604, 0.0, 0.0], [-2.802, 5.803, 0.0], [0.0, 0.0, 25.504]], "atoms": ["P -0.25 4.00 0.56", "Mo 0.84 1.72 0.91", "P 2.75 5.34 1.23", "Mo 3.59 2.97 1.78", "P 2.74 0.75 2.20", "Mo 0.87 4.38 2.63", "P -0.09 2.13 3.08", "Mo -1.95 5.70 3.52", "P 2.74 3.48 3.98", "Mo 3.65 1.26 4.42", "P -0.08 4.84 4.86", "Mo 0.85 2.61 5.30", "P -0.08 0.38 5.74", "Mo 3.65 3.96 6.19", "P 2.72 1.74 6.63", "Mo 0.85 5.32 7.08", "P -0.08 3.08 7.53", "Mo 0.85 0.84 7.96", "P 2.72 4.42 8.43", "Mo 3.66 2.19 8.82", "P -0.11 5.76 9.31", "Mo 0.85 3.56 9.72", "P -0.09 1.28 10.19", "Mo -1.97 4.89 10.66", "P 2.76 2.72 11.05", "Mo 3.69 0.42 11.45", "P -0.12 4.03 12.14", "Mo 0.85 1.84 12.28", "P 3.05 1.81 13.31", "Mo 1.96 4.08 13.66", "P 0.05 0.46 13.99", "Mo -0.79 2.83 14.54", "P 0.06 5.06 14.96", "Mo 1.93 1.42 15.38", "P 2.90 3.68 15.84", "Mo 4.76 0.10 16.28", "P 0.06 2.32 16.73", "Mo -0.84 4.54 17.17", "P 2.89 0.96 17.61", "Mo 1.95 3.19 18.05", "P 2.88 5.42 18.49", "Mo -0.85 1.84 18.95", "P 0.08 4.07 19.38", "Mo 1.95 0.48 19.83", "P 2.88 2.72 20.28", "Mo 1.95 4.96 20.71", "P 0.08 1.39 21.18", "Mo -0.86 3.62 21.58", "P 2.91 0.04 22.06", "Mo 1.95 2.24 22.47", "P 2.90 4.52 22.94", "Mo 4.77 0.91 23.41", "P 0.04 3.08 23.80", "Mo -0.89 5.39 24.20", "P 2.92 1.77 24.89", "Mo 1.95 3.96 25.03"]}, "notes_on_the_results": {"doubts": ["In r²SCAN, PBEsol and RPBE the cleaved cell is spin-polarised."]}, "run_times": ["search for the boundary's low forms, on the learned potential NEP89 (in LAMMPS) and the learned potential PET-MAD, 2 runs: 348 to 363 s each on 16 vCPUs (AMD EPYC, Intel Xeon).", "r²SCAN relaxation of the bulk, in our DFT code (2 atoms): 25 s on 16 vCPUs (AMD EPYC).", "r²SCAN relaxation of one form of the boundary, with single points of it and of the perfect crystal, in our DFT code, 5 runs (56 to 116 atoms): 429 to 1,070 s each on 16 vCPUs (AMD EPYC 9755, Intel Xeon).", "r²SCAN single points of the bicrystal and the perfect crystal, in our DFT code, 2 runs (56 atoms): 528 to 689 s each on 16 vCPUs (Intel Xeon).", "search for the weakest cut, on the learned potential PET-MAD (56 atoms): 63 s on 16 vCPUs (AMD EPYC).", "r²SCAN relaxation and single point of the cleaved cell, in our DFT code, 2 runs (32 to 56 atoms): 899 to 2,722 s each on 16 vCPUs (Intel Xeon, Intel Xeon 6975P-C).", "PBEsol relaxation of the bulk, in our DFT code (2 atoms): 21 s on 16 vCPUs (AMD EPYC).", "PBEsol single points of the bicrystal and the perfect crystal, in our DFT code (56 atoms): 175 s on 16 vCPUs (AMD EPYC).", "PBEsol single point of the cleaved cell, in our DFT code (56 atoms): 328 s on 16 vCPUs (AMD EPYC).", "RPBE relaxation of the bulk, in our DFT code (2 atoms): 25 s on 16 vCPUs (AMD EPYC).", "RPBE single points of the bicrystal and the perfect crystal, in our DFT code (56 atoms): 258 s on 16 vCPUs (AMD EPYC).", "RPBE single point of the cleaved cell, in our DFT code (56 atoms): 1,345 s on 16 vCPUs (Intel Xeon).", "r²SCAN single points of the bicrystal and the perfect crystal, in our DFT code (116 atoms): 839 s on 32 vCPUs (AMD EPYC).", "search for the perfect crystal's weakest flat cut, on the learned potential PET-MAD (32 atoms): 18 s on 8 vCPUs (AMD EPYC)."]}